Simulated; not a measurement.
{"series": "On amorphous HfOF₂, one Hf atom takes one py after another", "what_changes": "their number", "about": "These values are gathered from the members' own records, and the series may have further members that aren't given here. A pair of members is compared in the methods that have both. The methods disagree on it if two put it in opposite orders, each by more than any stated margin, and it's otherwise too close to tell if one is within that margin. Signs are counted likewise. A percentage is null where the mean size is within the margin. Agreement between methods doesn't show that they're right.", "quantities": [{"quantity": "the energy to take up the last ligand, in eV", "methods_and_checks": ["A model of a step in thermal atomic layer etching. Materials and reagents are varied systematically, so this pair needn't be a known or workable etch. Each value is the energy of its equation's right side less the left, so a large positive one is a very unfavourable step. What isn't in square brackets is a gas. Each gas is the one written molecule, though some would condense or form dimers, as those of Al and Ga do strongly. Plane-wave PAW DFT, with no zero-point terms. Learned potentials proposed the structures, r²SCAN+rVV10 converged them, and any other method is a single point on those. RPBE has no dispersion term, so can put a state that dispersion binds, as it does a large adsorbed molecule, far too high. This sort of step hasn't been checked against measurements on surfaces. With two or more ligands on the atom, one search alone can miss a far lower form. "], "members": [{"member": "1", "note": "[surface] + pyridine → [Hf with 1 py]. It starts from a rebuilt surface, 0.24 eV below the prepared one in r²SCAN+rVV10, in which the Hf atom has moved 2.1 Å and has 6 F and 1 O as neighbours. With 1 py, 1 of the surface's own F has gone to a new site, and that state's energy includes this, on which the methods can differ much. py is pyridine. Its own record lists a doubt.", "r²SCAN+rVV10": -1.6, "HSE06-D3(BJ)": -1.51, "rev-vdW-DF2": -1.38, "RPBE": -0.5, "ωB97M-V": -1.56}, {"member": "2", "note": "[Hf with 1 py] + pyridine → [Hf with 2 py]. It starts from a rebuilt surface, 0.24 eV below the prepared one in r²SCAN+rVV10, in which the Hf atom has moved 2.1 Å and has 6 F and 1 O as neighbours. With 1 py, 1 of the surface's own F has gone to a new site, and that state's energy includes this, on which the methods can differ much. With 2 py, 1 of the surface's own F has gone to a new site, and that state's energy includes this, on which the methods can differ much. py is pyridine. Its own record lists a doubt.", "r²SCAN+rVV10": -1.44, "HSE06-D3(BJ)": -1.45, "rev-vdW-DF2": -1.32, "ωB97M-V": -1.51}]}, {"quantity": "the energy for the atom to leave with its ligands, in eV", "methods_and_checks": ["A model of a step in thermal atomic layer etching. Materials and reagents are varied systematically, so this pair needn't be a known or workable etch. Each value is the energy of its equation's right side less the left, so a large positive one is a very unfavourable step. What isn't in square brackets is a gas. Each gas is the one written molecule, though some would condense or form dimers, as those of Al and Ga do strongly. Plane-wave PAW DFT, with no zero-point terms. Learned potentials proposed the structures, r²SCAN+rVV10 converged them, and any other method is a single point on those. RPBE has no dispersion term, so can put a state that dispersion binds, as it does a large adsorbed molecule, far too high. This sort of step hasn't been checked against measurements on surfaces. With two or more ligands on the atom, one search alone can miss a far lower form. "], "members": [{"member": "1", "note": "[Hf with 1 py] → [vacancy] + HfF₄(py). It starts from a rebuilt surface, 0.24 eV below the prepared one in r²SCAN+rVV10, in which the Hf atom has moved 2.1 Å and has 6 F and 1 O as neighbours. With 1 py, 1 of the surface's own F has gone to a new site, and that state's energy includes this, on which the methods can differ much. Its own record lists a doubt.", "r²SCAN+rVV10": 3.59, "HSE06-D3(BJ)": 3.04, "rev-vdW-DF2": 2.57, "RPBE": 0.02, "ωB97M-V": 3.66}, {"member": "2", "note": "[Hf with 2 py] → [vacancy] + HfF₄(py)₂. It starts from a rebuilt surface, 0.24 eV below the prepared one in r²SCAN+rVV10, in which the Hf atom has moved 2.1 Å and has 6 F and 1 O as neighbours. With 2 py, 1 of the surface's own F has gone to a new site, and that state's energy includes this, on which the methods can differ much. Its own record lists a doubt.", "r²SCAN+rVV10": 3.95, "HSE06-D3(BJ)": 3.49, "rev-vdW-DF2": 2.94, "RPBE": -0.03, "ωB97M-V": 4.07}], "agreement": {"margin": 0.03, "all methods but RPBE": {"on_each_member's_sign": {"agree": 2, "disagree": 0}, "on_each_pair's_order": {"agree": 1, "disagree": 0}}, "all methods": {"on_each_member's_sign": {"agree": 0, "disagree": 0, "too_close_to_tell": 2}, "on_each_pair's_order": {"agree": 0, "disagree": 1}}, "HSE06-D3(BJ) against r²SCAN+rVV10": {"on_each_member's_sign": {"agree": 2, "disagree": 0}, "on_each_pair's_order": {"agree": 1, "disagree": 0}, "mean_difference": -0.505, "mean_absolute_difference_as_percent_of_the_mean_size": 13.4, "mean_absolute_difference_in_changes_between_members_as_percent_of_their_mean_size": 25.0}, "rev-vdW-DF2 against r²SCAN+rVV10": {"on_each_member's_sign": {"agree": 2, "disagree": 0}, "on_each_pair's_order": {"agree": 1, "disagree": 0}, "mean_difference": -1.02, "mean_absolute_difference_as_percent_of_the_mean_size": 26.9, "mean_absolute_difference_in_changes_between_members_as_percent_of_their_mean_size": 2.8}, "ωB97M-V against r²SCAN+rVV10": {"on_each_member's_sign": {"agree": 2, "disagree": 0}, "on_each_pair's_order": {"agree": 1, "disagree": 0}, "mean_difference": 0.095, "mean_absolute_difference_as_percent_of_the_mean_size": 2.5, "mean_absolute_difference_in_changes_between_members_as_percent_of_their_mean_size": 13.9}, "RPBE against r²SCAN+rVV10": {"on_each_member's_sign": {"agree": 0, "disagree": 0, "too_close_to_tell": 2}, "on_each_pair's_order": {"agree": 0, "disagree": 1}, "mean_difference": -3.77, "mean_absolute_difference_as_percent_of_the_mean_size": 100.1, "mean_absolute_difference_in_changes_between_members_as_percent_of_their_mean_size": 113.9}}}, {"quantity": "the energy of the whole removal from this site, in eV", "methods_and_checks": ["A model of a step in thermal atomic layer etching. Materials and reagents are varied systematically, so this pair needn't be a known or workable etch. Each value is the energy of its equation's right side less the left, so a large positive one is a very unfavourable step. What isn't in square brackets is a gas. Each gas is the one written molecule, though some would condense or form dimers, as those of Al and Ga do strongly. Plane-wave PAW DFT, with no zero-point terms. Learned potentials proposed the structures, r²SCAN+rVV10 converged them, and any other method is a single point on those. RPBE has no dispersion term, so can put a state that dispersion binds, as it does a large adsorbed molecule, far too high. This sort of step hasn't been checked against measurements on surfaces. With two or more ligands on the atom, one search alone can miss a far lower form. "], "members": [{"member": "1", "note": "[surface] + pyridine → [vacancy] + HfF₄(py). It starts from a rebuilt surface, 0.24 eV below the prepared one in r²SCAN+rVV10, in which the Hf atom has moved 2.1 Å and has 6 F and 1 O as neighbours. Its own record lists a doubt.", "r²SCAN+rVV10": 1.99, "HSE06-D3(BJ)": 1.52, "rev-vdW-DF2": 1.19, "ωB97M-V": 2.1}, {"member": "2", "note": "[surface] + 2 pyridine → [vacancy] + HfF₄(py)₂. It starts from a rebuilt surface, 0.24 eV below the prepared one in r²SCAN+rVV10, in which the Hf atom has moved 2.1 Å and has 6 F and 1 O as neighbours. Its own record lists a doubt.", "r²SCAN+rVV10": 0.91, "HSE06-D3(BJ)": 0.52, "rev-vdW-DF2": 0.25, "ωB97M-V": 1.0}]}]}